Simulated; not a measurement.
{"property": "local vibrational modes of a defect", "host": "hexagonal La₂O₃", "formula": "La2O3", "defect": "N on a site of O paired with a vacancy of La", "symbol": "N_O–v_La", "charge": "+4", "space_group_of_the_host": "P-3m1", "series": ["Local modes of N on a site of O paired with another defect, in hexagonal La₂O₃", "Local modes of N_O–v_La in hexagonal La₂O₃, by charge", "Local modes of N_O–v_La(+4) across hosts"], "method": "Every value is calculated by DFT, and not measured, in the plane-wave PAW program VASP 6.6.1, and is in the meta-GGA r²SCAN unless it's under another method's name. The cell has 70 sites, on the lattice of r²SCAN in our DFT code, with one mean-value k-point, a cutoff of 500 eV and the PAW files La_GW, N_GW_new and O_GW_new. Its charge has a uniform background, and its forces no correction for that. Each run began with a rough one in PBEsol, from neutral atoms, whose mismatch in charge can set off a BRMIX warning there. The form and spin that it starts from were the lowest at this charge in HSE06, in a search of many sites, shapes and spins in our DFT code, on an earlier build, in which this charge is stable for some Fermi levels. That leaves out states whose carrier spreads into the host's bands. Such a search misses a lower form in about 4% of cases. r²SCAN relaxed that start, and moved the light atom (N#1) by ±0.02 Å along three axes. The other force constants began as the perfect supercell's in r²SCAN, with guessed springs for new bonds. Those that a local mode needs were then calculated, by further moves along it, until at least 95% of it lay along calculated moves. That analysis is by our own code. To compare methods, the screened hybrid HSE06 and the GGAs PBEsol and RPBE were each set to relax the defect in that cell, and to move it there along the highest of those modes, up to three (only the highest of a degenerate set), allowing for a small change in their shape. All keep that one lattice. Each method's own would change its values. There is no dispersion term, spin–orbit coupling, temperature or zero-point expansion of the lattice.", "lab_check": "For modes of heavier atoms, r²SCAN passed a check against 45 measured lines in semiconductors, with none in an oxide. It found no mode for one. Its harmonic values of the rest were 2.0% off on average and 9% at worst, and its changes between defects in one host were 8% off, with the right sign in 269 of the 270 that were over 3%. HSE06 was about 2% off, and PBEsol and RPBE 3 to 4% too low. Over both H and heavier atoms, 45 isotope shifts were 4.6% off. Most of the measured lines were read in abstracts, reviews and tables, and no mode in a gap of the host's bands was among them.", "known_error": "In 95 defects in oxides, nitrides and other crystals with wide gaps, a cell of about twice this size changed local modes by 0.5% on average and 2.6% at most, but for one that relaxed otherwise. A 2×2×2 k-mesh changed those of about 120 defects by 0.2% on average and 3% at most. Harder PAW files at 950 eV changed 115 defects' modes by 0.5% on average and 7% at most. Moving every atom changed three defects' by at most 0.2%. A mode near a band's edge can count as local in one cell and not in another, and one can be missed if it's weakly localised, above all in a gap, or if it lies mostly on a displaced neighbour. Under 1,000 cm⁻¹ HSE06's values, which come from its forces, are now and then rough. ", "definitions": "A local mode here lies outside the perfect crystal's phonon bands (over 1% above their top, or in a gap and 2.5% clear of them), and has at least 30% of its kinetic energy on the light atoms and their neighbours. The defect's other atoms may have modes of their own, which are given apart, and only where they were calculated and lie over 2% above the bands. The point group is that of the atoms within about 3 Å of the defect, to 0.05 Å. Modes that it makes degenerate are given as one, at their mean, since the cell's shape and its k-points can split them, and can lower the point group too. Wavenumbers are harmonic unless they're called anharmonic, and are for each element's commonest isotope. Whether a mode shows in infrared absorption or Raman scattering isn't calculated. A light atom's force constants and own wavenumbers are with every other atom held, along its three principal axes, and aren't lines of a spectrum. Its quartiles are those of the wavenumbers among which its kinetic energy along that axis is shared once all atoms move. Inside the host's bands these are rough, since they rest mostly on the perfect crystal's force constants, and are no sharp lines. A small v is a vacancy.", "notes": ["RPBE has no values, as by our test it relaxed to another structure, or put the unpaired electrons elsewhere."], "structure_in_r²SCAN": {"shape": "One N lies between the sites, with 3 O at 1.24 to 1.28 Å and 2 La at 3.24 to 3.29 Å. A 7-fold site of La is empty, 1.14 Å from the N. A 4-fold site of O is empty, 2.85 Å from the N. The two empty sites are 2.37 Å apart. Of the host's other atoms, these have drawn apart: La–O from 2.45 to 3.20 Å and La–O from 2.37 to 3.10 Å.", "point_group": "C1", "atoms_Å": {"N#1": "0.000 0.000 0.000", "O#2": "0.798 -0.779 -0.544", "O#3": "-0.233 1.150 -0.409", "O#4": "-0.580 -0.381 1.074", "La#5": "-0.520 2.091 2.425", "La#6": "1.566 -1.485 2.486"}, "largest_force_left_eV/Å": 0.009}, "electrons_in_r²SCAN": {"net_spin_μB": 0, "least_gap_within_one_spin_at_the_k_point_eV": 1.92, "energies_of_other_net_spins_above_it_unrelaxed_eV": {"2 μB": 2.7}}, "top_of_the_host's_phonon_bands_in_r²SCAN": "552 cm⁻¹, from the force constants of a perfect cell of 120 sites. Those lack the long-range field of the longest longitudinal optical waves, which may lie higher, or in a gap. Without that field a gap among the optical bands can also close, and a mode in it then isn't listed.", "local_modes": [{"r²SCAN_wavenumber_cm⁻¹": 1453, "degeneracy": 1, "lies": "163% above the host's phonon bands", "shares_of_its_kinetic_energy": {"N#1": 0.71, "O#2": 0.15, "O#3": 0.14}, "moves_for_a_longest_of_1": {"N#1": "-0.48 0.87 0.08", "O#2": "0.26 -0.29 -0.18", "O#3": "0.10 -0.38 0.12", "O#4": "0.04 -0.06 -0.01"}, "changes_of_bonds_with_those_moves": {"N#1–O#2": 1.32, "N#1–O#3": -1.28, "N#1–La#5": -0.7, "N#1–La#6": 0.57}, "direction_of_N#1's_move": "86° from the c axis", "isotopes_in_r²SCAN": [{"change": "¹⁵N in place of ¹⁴N at N#1", "wavenumber_cm⁻¹": 1419, "shift_cm⁻¹": -34.4}], "by_method_cm⁻¹": {"r²SCAN": 1453, "HSE06": 1537, "PBEsol": 1439}, "methods'_range_as_%_of_their_mean": 6.7}, {"r²SCAN_wavenumber_cm⁻¹": 1332, "degeneracy": 1, "lies": "141% above the host's phonon bands", "shares_of_its_kinetic_energy": {"N#1": 0.69, "O#3": 0.11, "O#2": 0.1, "O#4": 0.09}, "moves_for_a_longest_of_1": {"N#1": "0.46 0.33 -0.82", "O#2": "-0.24 0.15 0.23", "O#3": "0.01 -0.32 0.20", "O#4": "-0.17 -0.11 0.28"}, "changes_of_bonds_with_those_moves": {"N#1–O#2": -0.8, "N#1–O#3": -0.86, "N#1–O#4": 1.35, "N#1–La#5": 0.48, "N#1–La#6": 0.55}, "direction_of_N#1's_move": "35° from the c axis", "isotopes_in_r²SCAN": [{"change": "¹⁵N in place of ¹⁴N at N#1", "wavenumber_cm⁻¹": 1301, "shift_cm⁻¹": -30.6}], "by_method_cm⁻¹": {"r²SCAN": 1332, "HSE06": 1420, "PBEsol": 1312}, "methods'_range_as_%_of_their_mean": 7.9}, {"r²SCAN_wavenumber_cm⁻¹": 1076, "degeneracy": 1, "lies": "95% above the host's phonon bands", "motion": "It's mostly a motion of other atoms, with under a tenth of its kinetic energy on N#1.", "shares_of_its_kinetic_energy": {"O#4": 0.42, "O#3": 0.28, "O#2": 0.28, "N#1": 0.03}, "moves_for_a_longest_of_1": {"N#1": "0.09 0.06 -0.25", "O#2": "0.53 -0.51 -0.34", "O#3": "-0.15 0.76 -0.26", "O#4": "-0.46 -0.30 0.83"}, "changes_of_bonds_with_those_moves": {"N#1–O#2": 0.68, "N#1–O#3": 0.7, "N#1–O#4": 1.27, "N#1–La#5": 0.16, "N#1–La#6": 0.17}, "isotopes_in_r²SCAN": [{"change": "¹⁵N in place of ¹⁴N at N#1", "wavenumber_cm⁻¹": 1075, "shift_cm⁻¹": -1.1}], "by_method_cm⁻¹": {"r²SCAN": 1076, "HSE06": 1140, "PBEsol": 1058}, "methods'_range_as_%_of_their_mean": 7.5}, {"r²SCAN_wavenumber_cm⁻¹": 792, "degeneracy": 1, "lies": "44% above the host's phonon bands", "shares_of_its_kinetic_energy": {"N#1": 0.78, "O#4": 0.08, "O#2": 0.07, "O#3": 0.07}, "moves_for_a_longest_of_1": {"N#1": "-0.74 -0.36 -0.56", "O#2": "0.21 0.12 0.16", "O#3": "0.23 0.08 0.16", "O#4": "0.23 0.11 0.14"}, "changes_of_bonds_with_those_moves": {"N#1–La#5": 0.54, "N#1–La#6": 0.62}, "direction_of_N#1's_move": "56° from the c axis", "isotopes_in_r²SCAN": [{"change": "¹⁵N in place of ¹⁴N at N#1", "wavenumber_cm⁻¹": 771, "shift_cm⁻¹": -20.7}]}, {"r²SCAN_wavenumber_cm⁻¹": 728, "degeneracy": 1, "lies": "32% above the host's phonon bands", "motion": "It's mostly a motion of other atoms, with under a tenth of its kinetic energy on N#1.", "shares_of_its_kinetic_energy": {"O#4": 0.4, "O#3": 0.27, "O#2": 0.25, "N#1": 0.08}, "moves_for_a_longest_of_1": {"N#1": "0.24 -0.41 -0.04", "O#2": "0.51 -0.06 -0.61", "O#3": "-0.27 -0.48 0.61", "O#4": "-0.46 0.89 0.03"}, "changes_of_bonds_with_those_moves": {"N#1–O#2": 0.2, "N#1–O#3": -0.18, "N#1–La#5": 0.33, "N#1–La#6": -0.27}, "isotopes_in_r²SCAN": [{"change": "¹⁵N in place of ¹⁴N at N#1", "wavenumber_cm⁻¹": 726, "shift_cm⁻¹": -2.0}]}, {"r²SCAN_wavenumber_cm⁻¹": 712, "degeneracy": 1, "lies": "29% above the host's phonon bands", "motion": "It's mostly a motion of other atoms, with under a tenth of its kinetic energy on N#1.", "shares_of_its_kinetic_energy": {"O#2": 0.36, "O#3": 0.34, "O#4": 0.23, "N#1": 0.07}, "moves_for_a_longest_of_1": {"N#1": "-0.19 -0.15 0.39", "O#2": "-0.06 0.88 -0.46", "O#3": "0.64 -0.54 -0.50", "O#4": "-0.41 -0.21 0.67"}, "changes_of_bonds_with_those_moves": {"N#1–O#2": -0.19, "N#1–O#3": -0.23, "N#1–O#4": 0.35, "N#1–La#5": -0.23, "N#1–La#6": -0.27}, "isotopes_in_r²SCAN": [{"change": "¹⁵N in place of ¹⁴N at N#1", "wavenumber_cm⁻¹": 710, "shift_cm⁻¹": -1.7}]}], "light_atoms_in_r²SCAN": [{"atom": "N#1", "neighbours_Å": {"O#2": 1.241, "O#3": 1.243, "O#4": 1.278, "La#5": 3.244, "La#6": 3.292}, "principal_axes": [{"axis": "0.48 -0.87 -0.08", "force_constant_eV/Å²": 79.1, "own_wavenumber_cm⁻¹": 1240, "quartiles_cm⁻¹": [730, 1450, 1450]}, {"axis": "-0.46 -0.33 0.83", "force_constant_eV/Å²": 66.2, "own_wavenumber_cm⁻¹": 1134, "quartiles_cm⁻¹": [710, 1330, 1330]}, {"axis": "0.75 0.36 0.56", "force_constant_eV/Å²": 25.4, "own_wavenumber_cm⁻¹": 702, "quartiles_cm⁻¹": [790, 790, 790]}]}], "bonds_by_method_Å": {"mean from N#1 to O#2, O#3 and O#4": {"r²SCAN": 1.254, "HSE06": 1.242, "PBEsol": 1.259}}, "host_crystal": {"primitive_cell_Å": ["3.9352 0.0000 0.0000", "-1.9676 3.4080 0.0000", "0.0000 0.0000 6.1270"], "supercell_matrices": {"70 sites": [[2, -1, 0], [-1, -3, -1], [1, 3, -1]]}}, "run_times": ["r²SCAN relaxation, force constants and local modes, in VASP, in the small cell (69 atoms): 7,311 s on 16 vCPUs (AMD EPYC).", "HSE06 relaxation and displacements, in VASP, in the small cell (69 atoms): 6,469 s on 32 vCPUs (Intel Xeon).", "PBEsol relaxation and displacements, in VASP, in the small cell (69 atoms): 3,988 s on 16 vCPUs (Intel Xeon).", "RPBE relaxation and displacements, in VASP, in the small cell (69 atoms): 2,599 s on 16 vCPUs (AMD EPYC).", "r²SCAN single point at another spin, in VASP, in the small cell (69 atoms): 906 s on 16 vCPUs (Intel Xeon)."]}